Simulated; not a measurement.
{"formula": "Y3Mg2Pt3In", "space_group": "Amm2", "property": "plasma frequency and Fermi velocity", "method": {"name": "r²SCAN", "program": "The DFT code and BoltzTraP2 26.3.1", "known_error": "In our tests on 28 metals, its plasma frequencies missed the measured ones by 13% in the median and were mostly too high, most of all in the magnets Fe and FeSn, at 1.7 and 2.6 times the measured."}, "notes": ["BoltzTraP2 interpolated the bands from 1264 irreducible k-points. The sums over the Fermi surface are at 300 K, without spin–orbit coupling. The plasma frequency is Drude's, unscreened. All electrons are taken to have one mean free path λ, which isn't calculated. Correlations that make electrons heavier are left out."], "values": {"plasma_frequency_eV": 3.54, "rms_fermi_velocity_1e5_m_per_s": 3.9, "resistivity_times_mean_free_path_1e-16_ohm_m2": 16.7, "lowest_plasma_frequency_eV": 2.43, "highest_plasma_frequency_eV": 4.88, "resistivity_times_mean_free_path_along_best_axis_1e-16_ohm_m2": 9.41, "resistivity_times_mean_free_path_along_worst_axis_1e-16_ohm_m2": 31.6}, "structure": {"cell": {"a": 4.018, "b": 12.889, "c": 7.44}, "sites": [["Y", "2a", 0, 0, 0], ["Y", "4d", 0, 0.2027, 0.3788], ["Mg", "4e", 0.5, 0.1232, 0.7095], ["Pt", "2a", 0, 0, 0.5993], ["Pt", "4e", 0.5, 0.1693, 0.0821], ["In", "2b", 0.5, 0, 0.3383]], "relaxed_in": "r²SCAN", "starting_structure": "a guess, made by putting other elements into another crystal's structure, and relaxing or resizing it with learned potentials"}, "ground_state": {"method": "r²SCAN", "program": "dft", "energy_above_hull_meV_per_atom": 5, "magnetic_order": "none"}, "notes_on_the_results": {"notes": ["The plasma frequency is 4.88 eV along a, 2.82 along b and 2.43 along c, with a root mean square of 3.54. On their own k-mesh, these sums have 0.68 states per eV and atom at the Fermi level.", "The resistivity times λ is 9.41 × 10⁻¹⁶ Ω m² along a, 24.2 along b and 31.6 along c, with a harmonic mean of 16.7."]}, "run_times": {"this_property": ["r²SCAN single point with band energies (9 atoms, 224 k-points, bands at 79 k-points): 28 s on 4 vCPUs (AMD EPYC).", "r²SCAN single point with band energies, 6 runs (9 atoms, 224 k-points): from 16 s (bands at 195 k-points) to 38 s (bands at 1,264 k-points) on 16 vCPUs (AMD EPYC), summing to 2.5 min.", "BoltzTraP2, band interpolation and Boltzmann transport, 4 runs (9 atoms, 7 bands): from 4 s (79 irreducible k-points) to 10 s (1,264 irreducible k-points) on 4 vCPUs (Intel Xeon), summing to 25 s.", "Together these used 44 vCPU-minutes."]}}